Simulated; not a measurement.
{"reaction": "MoH2(O)Cl2 + BH3 → MoH3(O)Cl + BH2Cl", "what": "Exchange of ligands in the gas: Cl on Mo changes places with H on the B of BH3.", "about": "One reaction of two uncharged molecules in the gas. The first is a precursor for atomic layer or chemical vapour deposition, a fragment of one or the product of its earlier exchanges, and the other a co-reactant, etchant, by-product or radical that it may meet. Such reactions run where doses overlap, and are only analogues of those on a surface. The reaction was listed by rule, so the same pair may react faster in another way, and its molecules may never have been made. Each is taken as a monomer, though some, such as BH3 and many of Al's, dimerise. Formulas show which atoms are joined, and no multiple bonds.", "method": {"program": "PySCF 2.15.1, in Gaussian basis sets with density fitting. Elements beyond Kr have scalar-relativistic core potentials, and lighter ones no relativity.", "search": "The learned potential OrbMol-v2 searched each molecule's shapes, conformers and spins. It sought the path from random guesses with the bonds half made, and by drawing the free molecules together, and followed each saddle down on both sides. Isomers of one complex are taken to interconvert freely.", "structures": "The lowest few forms of each molecule and the lowest path's saddles were relaxed in ωB97X-D3(BJ), in def2-TZVP with def2-SVP on C and H. So were that path's intermediates, and the reactants' complex and the deepest one where the potential binds them by over 34 kJ/mol, in one whole spin. That functional also gave the harmonic vibrations (by finite differences), the dipoles, the Mayer bond orders and the Hirshfeld charges, whose free atoms are spherical, spin-restricted Hartree–Fock ones.", "energies": "Single points on those structures in def2-TZVPD, with no counterpoise correction. ωB97M-V is the main method, and each molecule has the spin that is lowest in it. Open shells are unrestricted, and so is a singlet saddle, pair's complex or molecule with a partly filled d shell, where ωB97X-D3(BJ) finds that lower. Those states were tested for stability only in that functional, from which the others start. The d⁰ molecules of Cr, Ru and Os were tested too, unless a doubt says otherwise, but are taken as open shells only where all four functionals prefer that by 8 kJ/mol or more, since exact exchange favours it. Other singlet molecules are restricted and untested. r²SCAN has no exact exchange, and usually puts barriers too low. Spin–orbit coupling is left out, but for the levels of free O, OH and halogen atoms, which are from separate first-order PBE0 runs in our DFT code.", "CCSD(T)": "On restricted Hartree–Fock orbitals with a frozen core, in def2-TZVPP, plus MP2's change on going to def2-QZVPP. It isn't extrapolated to a complete basis. Transition metals' outer s and p shells, and the d shells of Ga to Br and In to I, are correlated in these valence bases with no counterpoise correction, which overbinds their saddles and complexes (by up to 26 kJ/mol, or 39%, in a few tests in MP2).", "thermal_terms": "Ideal gases at 1 bar, of rigid rotors with unscaled harmonic vibrations, each in one conformer. The entropy of modes under about 100 cm⁻¹ is damped by Grimme's formula. All the methods share these terms.", "rates": "Transition-state theory from the free reactants over each saddle, with Eckart's tunnelling. That is in series with their meeting, as hard spheres 5 Å across, and with the products' parting, by detailed balance with such a meeting (or for a single product, with its falling apart at kT/h). They're forward rates, in the limit of high pressure, with any complex in a steady state. An error of 10 kJ/mol changes one eightfold at 300 °C. The shared entropies' error can be tenfold too, and isn't in the spread."}, "known_errors": ["Against measurements on small molecules, ωB97M-V missed three of our five marks. Its reaction enthalpies are off by 7 kJ/mol on average (8%) in 27 cases with no transition metal, which passed, and by 20 (24%) in 14 with one, which missed. Its 16 rates of abstraction are off threefold on average, which passed. Its 12 other rates are off twentyfold, and their changes between like cases by 106%, which missed. The worst are its only two of transition metals: Ti(NMe2)4 with NH3 is ten million times too slow, for no known reason, and Fe(CO)4 with H2, which changes spin, 20,000 times too fast. Its 20 activation energies are off by 7 kJ/mol (42%), which missed. In that order CCSD(T), which lacks that Ti case, is off by 6%, 16%, elevenfold, eightfold and 21%. Four more cases have no calculated rate. Nearly all the rates are of silanes and germanes, and none is of Mo, W, Ru, Rh or Ir, nor of an exchange between centres, a silylation, an addition to an oxo or a transfer of O.", "In 47 random cases with a rate, most of them small, a separate search from other random starts gave one over ten times higher in 1 (2%), by 300,000 times, and over ten times lower in 2.", "DFT refines only the potential's lowest saddle for a stage, unless that fails. "], "molecules": {"MoH2(O)Cl2": {"spin": "singlet", "reacting_bonds": ["Mo–Cl 2.27 Å, order 1.02"], "charges_e": ["Mo +0.71"], "dipole_D": 0.7, "symmetry_number": 1}, "BH3": {"spin": "singlet", "reacting_bonds": ["B–H 1.20 Å, order 0.98"], "charges_e": ["B +0.18"], "dipole_D": 0.0, "symmetry_number": 6}, "MoH3(O)Cl": {"spin": "singlet", "reacting_bonds": ["Mo–H 1.66 Å, order 0.92"], "charges_e": ["Mo +0.66"], "dipole_D": 0.86, "symmetry_number": 1}, "BH2Cl": {"spin": "singlet", "reacting_bonds": ["B–Cl 1.74 Å, order 1.32"], "charges_e": ["B +0.17"], "dipole_D": 0.64, "symmetry_number": 2}}, "reaction_enthalpy_at_298_K_kJ_mol": {"ωB97M-V": -16.4, "PW6B95-D3(BJ)": -10.3, "PBE0-D3(BJ)": -12.2, "r²SCAN-D4": -4.8, "CCSD(T)": -11.5, "range": "11.6 kJ/mol, 105% of their mean size", "signs": "agree"}, "of_which_zero_point_kJ_mol": 1.8, "reaction_entropy_at_298_K_J_mol_K": 15.5, "ωB97M-V_reaction_free_energy_at_1_bar_kJ_mol": {"100 °C": -22.3, "200 °C": -23.8, "300 °C": -25.3, "400 °C": -26.8}, "paths": [{"whole_spin": "singlet", "tries": 64, "path": "The lowest found. A lower one may exist.", "stages": [{"no_barrier": "On the potential the free reactants can fall together into an intermediate with both the old and the new bonds with no barrier. ωB97X-D3(BJ) single points at 20 places on that approach, from +3 to -56 kJ/mol over those molecules in their lowest spins, show none over 4 kJ/mol, though one between two of them wouldn't show, and that functional and basis tend to bind more than ωB97M-V does."}, {"no_barrier": "On the potential the free products can fall together into an intermediate with both the old and the new bonds with no barrier. ωB97X-D3(BJ) single points at 23 places on that approach, from +1 to -97 kJ/mol over those molecules in their lowest spins, show none over 4 kJ/mol, though one between two of them wouldn't show, and that functional and basis tend to bind more than ωB97M-V does."}], "lowest_complexes_found": [{"what": "the reactants' complex", "enthalpy_over_the_free_reactants_at_298_K_kJ_mol": {"ωB97M-V": -54.2, "PW6B95-D3(BJ)": -72.5, "PBE0-D3(BJ)": -79.3, "r²SCAN-D4": -84.7, "range": "30.5 kJ/mol, 42% of their mean size", "signs": "agree"}, "entropy_at_298_K_J_mol_K": -152.4, "parting": ["Mo–Cl 2.31 Å, order 1.01", "B–H 1.26 Å, order 0.70"], "forming": ["Mo–H 1.99 Å, order 0.24", "B–Cl 3.45 Å, order 0.00"], "other_bonds_between_the_two": ["Mo–B 2.16 Å, order 0.65", "Mo–H 2.17 Å, order 0.15", "H–B 1.35 Å, order 0.48"], "charge_on_the_first_reactants_atoms_e": 0.07}]}], "rates": {"no_saddle": "The methods enter only by the reaction's free energy, so their agreement says nothing of the rate's error.", "°C": [100, 200, 300, 400], "log10_rate_constant_cm3_per_molecule_and_s": {"ωB97M-V": [-9.2, -9.2, -9.1, -9.1], "PW6B95-D3(BJ)": [-9.2, -9.2, -9.1, -9.1], "PBE0-D3(BJ)": [-9.2, -9.2, -9.1, -9.1], "r²SCAN-D4": [-9.2, -9.2, -9.2, -9.1], "CCSD(T)": [-9.2, -9.2, -9.1, -9.1], "range": [0.0, 0.0, 0.1, 0.0]}, "ωB97M-V_log10_chance_per_collision": [0.0, 0.0, 0.0, 0.0], "ωB97M-V_limited_at_300_°C_by": "the reactants' meeting, so this is only a ceiling, and the need to line up can make the real rate far lower"}, "doubts": ["Some of these results are doubtful; see the notes after them."], "notes_on_the_results": {"doubts": ["In DFT a singlet complex of the two, or a descent from their saddle, relaxed to a form with a new H–H bond, which isn't listed. So the pair may lose H2 instead of giving these products."]}, "run_times": ["search over shapes, conformers and spins, with the learned potential OrbMol-v2, 4 runs (4 to 6 atoms): 12 to 26 s each on 4 vCPUs (AMD EPYC, Intel Xeon).", "ωB97X-D3(BJ) relaxations and vibrations, and single points in four functionals, in PySCF, 3 runs (6 atoms): 109 to 150 s each on 8 vCPUs (AMD EPYC).", "search for forms with the ligands in other places, with the learned potential OrbMol-v2, 2 runs (6 atoms): 31 to 33 s each on 4 vCPUs (AMD EPYC).", "ωB97X-D3(BJ) relaxations and vibrations, and single points in four functionals, in PySCF, 3 runs (4 to 6 atoms): 14 to 131 s each on 4 vCPUs (AMD EPYC).", "search for a reaction's path, with the learned potential OrbMol-v2 (10 atoms): 201 s on 16 vCPUs (AMD EPYC).", "ωB97X-D3(BJ) single points along a path, in PySCF, 2 runs (10 atoms): 160 to 287 s each on 8 vCPUs (AMD EPYC).", "ωB97X-D3(BJ) relaxation of a complex, in PySCF (10 atoms): 248 s on 8 vCPUs (AMD EPYC).", "ωB97X-D3(BJ) relaxation of a complex, its vibrations, and single points in four functionals, in PySCF (10 atoms): 433 s on 8 vCPUs (AMD EPYC).", "CCSD(T) in a triple-zeta basis, and MP2 in that and a quadruple-zeta one, in PySCF, 2 runs (6 atoms): 95 to 190 s each on 8 vCPUs (AMD EPYC).", "CCSD(T) in a triple-zeta basis, and MP2 in that and a quadruple-zeta one, in PySCF, 2 runs (4 atoms): 5 to 42 s each on 4 vCPUs (AMD EPYC)."]}